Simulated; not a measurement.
{"formula": "FrTiSe2", "space_group": "C2/c", "property": "altermagnetism and spin splitting", "method": {"name": "r²SCAN+rVV10", "program": "dft", "known_error": "Its classing of a given order agreed with a second analysis for all 137 antiferromagnets in our tests, so it is as sure as the calculated order and structure."}, "notes": ["These values belong to the calculated collinear order, which may well not be the real one, and another order would have others.", "In the calculated order, spins are parallel out to 6.13 Å, and opposed in all of the Ti–Ti pairs at 7.18 Å and in half at 7.50 Å. The real crystal's pattern can be another.", "The values leave out spin–orbit coupling.", "The remaining notes are on the crystal's structure and ground state.", "Nearly all the compounds of Fr from which the hull is built are copies of like elements' compounds, so a missing competing phase is likelier than usual.", "Without a U, the gap in r²SCAN+rVV10 of a compound with moments on an open d shell can be several times too narrow.", "r²SCAN+rVV10 can choose the wrong magnetic order, or give one to a crystal that really has none."], "caution": "The crystal's structure or ground state is in some doubt; see the notes after the results.", "structure": {"cell": {"a": 7.786, "b": 12.942, "c": 6.129, "beta": 112.69}, "sites": [["Fr", "4e", 0, 0.1489, 0.25], ["Ti", "4e", 0, 0.5028, 0.25], ["Se", "8f", 0.1916, 0.3965, 0.0994]], "relaxed_in": "r²SCAN+rVV10", "starting_structure": "a guess, made by putting other elements into another crystal's structure, with its cell estimated from like compounds, by learned potentials and a fit to DFT's volumes"}, "values": {"is_altermagnet": false, "largest_spin_moment_within_a_sphere_μB": 0.79}, "ground_state": {"method": "r²SCAN+rVV10", "program": "dft", "energy_above_hull_meV_per_atom": 0, "magnetic_order": "antiferromagnetic", "kind_of_order_is_decided_in_this_method": false}, "notes_on_the_results": {"notes": ["It isn't an altermagnet, since a translation takes one spin's atoms to the other's, which makes the two spins' bands the same at every k-point. None of the orders that were searched is one.", "The remaining notes are on the crystal's structure and ground state.", "The magnetic order is undecided, since the lowest states are too close to rank with confidence."]}}